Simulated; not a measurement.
{"title": "Diffusion of Nb through NiSi, as an interstitial", "series": ["Guests in NiSi, between the sites", "Nb in silicides, between the sites"], "method": "Plane-wave PAW DFT in our DFT code, in a neutral periodic cell of the ideal crystal, of fixed size, at 0 K, with no zero-point energy or spin–orbit coupling. The learned potential PET-MAD-S 1.6 proposed starting structures, and gives none of the values. r²SCAN relaxed them with quicker settings: a 2×2×2 k-mesh, a smearing of 0.2 eV, coarser grids, larger cores for a host's late metals, and plane waves that fade out around 390 eV. r²SCAN's energies are single points at those structures, on a 6×6×6 mesh (interpolated from a coarser one) with that cutoff at 510 eV and a search for lower electronic and magnetic states, and are extrapolated from a smearing of 0.1 eV to none. PBEsol, RPBE and optB86b-vdW gave single points on the coarse mesh, with spin only where r²SCAN has moments and with those structures stretched to each one's own lattice, and take r²SCAN's correction for the mesh.", "search": "The potential found 39 forms and tried 120 paths between them. r²SCAN then made 32 relaxations, screened the saddles that could matter by single points, and made 26 climbing-image elastic bands, from bent starts. No saddle's vibrations were calculated. The search lets the guest push out a host atom that stays near, but adds no other defect to the ideal crystal. This is diffusion through the perfect lattice, while in a real film grain boundaries are often much faster.", "definitions": "The migration barrier is the highest saddle of the lowest path found on which the guest can travel without end, over the defect's lowest form. The highest saddle over the guest's own element is the solution energy plus the barrier. The guest comes from body-centred cubic Nb. A relaxation volume is by how much the defect would swell the crystal at a fixed shape (which the bulk modulus also assumes), and directions are on the conventional cell's three axes.", "known_errors": "Interstitials' barriers in compounds haven't been checked against measurements. In tests, a final mesh 1.6 times as dense moved 9 barriers by 0.01 eV on average (0.4% of their size, and 0.03 eV at most), and 21 vacancies' formation energies by 0.03 eV on average (1.4% of their size, and 0.13 eV at most). Cells of twice the size moved 14 barriers by 0.09 eV on average (3.0% of their size, and 0.39 eV at most), and 12 vacancies' formation energies by 0.07 eV on average (2.3% of their size, and 0.29 eV at most). VASP in our DFT code's place moved 7 barriers by 0.01 eV on average (0.3% of their size, and 0.02 eV at most), and 4 vacancies' formation energies by 0.01 eV on average (0.3% of their size, and 0.02 eV at most). The search can miss a lower path or form. Of 53 routes that a test searched again, twice as hard and with other potentials, 4 ended with a saddle or a resting form over 0.1 eV lower, and 2 with one that much higher, by up to 23% of the barrier. ", "doubts": ["Some of these results are doubtful; see the notes after them."], "host": {"name": "NiSi", "structure": "MnP type", "space_group": "Pnma (62)", "r²SCAN lattice constants, Å": [5.113, 3.343, 5.57], "r²SCAN bulk modulus, GPa": 182, "supercell": "96 sites, at least 11.14 Å from their images", "formation energy, eV per atom": {"r²SCAN": -0.47, "PBEsol": -0.59, "RPBE": -0.46, "optB86b-vdW": -0.49}, "r²SCAN mean Bader charges, e": {"Ni": -0.53, "Si": 0.53}, "r²SCAN chemical potentials, in eV from the pure elements'": {"Ni-rich": {"Ni": 0.0, "Si": -0.95}, "Si-rich": {"Ni": -0.95, "Si": 0.0}}}, "values": {"migration barrier, eV": {"r²SCAN": 2.5, "PBEsol": 2.42, "RPBE": 2.34, "optB86b-vdW": 2.46}, "solution energy, eV": {"r²SCAN": 2.48, "PBEsol": 2.55, "RPBE": 2.18, "optB86b-vdW": 2.34}, "highest saddle over the guest's own element, eV": {"r²SCAN": 4.99, "PBEsol": 4.97, "RPBE": 4.51, "optB86b-vdW": 4.8}, "directions": "That barrier is for travel along [0 1 0] or any equivalent.", "migration barrier within the (0 0 1) plane or any equivalent, eV": {"r²SCAN": 2.66, "PBEsol": 2.75, "RPBE": 2.57, "optB86b-vdW": 2.72}, "migration barrier in all three dimensions, eV": {"r²SCAN": 2.84, "PBEsol": 2.75, "RPBE": 2.74, "optB86b-vdW": 2.94}, "with the guest never resting on a host atom's site": {"lowest such form over the lowest of all, eV": {"r²SCAN": 1.37, "PBEsol": 1.39, "RPBE": 1.42, "optB86b-vdW": 1.52}, "migration barrier from that form, eV": {"r²SCAN": 1.47, "PBEsol": 1.33, "RPBE": 1.32, "optB86b-vdW": 1.42}}, "agreement": "r²SCAN, PBEsol, RPBE and optB86b-vdW put the migration barrier from 2.34 to 2.50 eV, a spread of 6% of r²SCAN's value."}, "rates": {"about": "Each is log₁₀ of a rate in s⁻¹, as ν exp(−E/kT) with that functional's energy. ν is 3.8 THz, the frequency in a sine-shaped well of the limiting hop's r²SCAN height, length and mass. That leaves out the entropy and the number of equivalent hops, which can add two or more decades, and an error of 0.1 eV is 0.75 decades at 400 °C.", "one interstitial's passages over the highest saddle": {"100 °C": {"r²SCAN": -21.2, "PBEsol": -20.2, "RPBE": -19.0, "optB86b-vdW": -20.6}, "400 °C": {"r²SCAN": -6.2, "PBEsol": -5.6, "RPBE": -4.9, "optB86b-vdW": -5.8}, "800 °C": {"r²SCAN": 0.8, "PBEsol": 1.2, "RPBE": 1.6, "optB86b-vdW": 1.0}}}, "the lowest form, in r²SCAN": {"form": "The guest is on a site of Ni, 0.16 Å from its centre. An atom of Ni (2.7 Å from the guest) lies off the sites, 2.12 Å from an atom of Si.", "guest's nearest atoms' distances, Å": {"Si": [2.42, 2.5, 2.5, 2.62, 2.63, 2.72], "Ni": [2.66, 2.67, 2.7, 2.7, 2.8]}, "guest's Bader charge, e": 0.95, "guest's Bader volume, Å³": 13.2, "guest's moment, μB": 0.0, "relaxation volume, Å³": 24.8, "atoms around the guest (x y z from it, Å)": "Si 1.85 -0.01 1.55; Si -1.66 -1.81 0.48; Si -1.66 1.81 0.49; Si 1.16 1.88 -1.41; Si 1.15 -1.89 -1.42; Ni 1.12 -0.01 -2.42; Ni -2.55 0.00 -0.78; Ni 0.14 1.77 2.02; Ni 0.14 -1.79 2.02; Si -1.04 0.00 -2.51; Ni 2.72 0.00 -0.65; Si -0.80 -0.01 3.13; Ni 0.04 3.29 -0.13; Ni 0.04 -3.30 -0.13"}, "the highest saddle, in r²SCAN": {"on a hop in which": "an atom of Ni moves 2.38 Å", "guest's nearest atoms' distances, Å": {"Si": [2.42, 2.48, 2.51, 2.67, 2.83, 2.85], "Ni": [2.56, 2.67, 2.77, 2.88, 2.88, 2.9]}, "guest's Bader charge, e": 1.04, "guest's Bader volume, Å³": 13.4, "guest's moment, μB": 0.0, "relaxation volume, Å³": 25.7, "atoms around the guest (x y z from it, Å)": "Si -1.98 -0.49 -1.32; Si 1.12 1.26 -1.82; Si 1.90 -0.90 1.37; Ni 0.20 -2.45 0.71; Si -1.26 1.12 2.07; Ni 1.36 1.09 2.02; Ni -2.45 1.30 0.00; Si -0.71 2.66 -0.65; Si 0.91 -2.21 -1.54; Ni 2.67 1.07 -0.07; Ni -0.04 -0.52 -2.84; Ni 0.04 -0.75 2.80; Ni -2.38 -2.25 0.03; Ni 2.54 -0.59 -2.13"}, "path": {"about": "Energies here are r²SCAN's with the quicker settings, over form A, which is the lowest with the final ones. These hops can be repeated without end, and each round advances the guest by 3.34 Å along [0 1 0] on average.", "forms": {"A": {"energy, eV": 0.0, "form": "The guest is on a site of Ni, 0.16 Å from its centre. An atom of Ni (2.7 Å from the guest) lies off the sites, 2.12 Å from an atom of Si."}, "B": {"energy, eV": 0.14, "form": "The guest is on a site of Ni, 0.27 Å from its centre. An atom of Ni (2.5 Å from the guest) lies off the sites, 2.12 Å from an atom of Si."}, "C": {"energy, eV": 0.66, "form": "The guest is on a site of Ni, 0.59 Å from its centre. Empty or shared site: Si (1.8 Å from the guest). An atom of Si (2.8 Å from the guest) lies off the sites, 2.15 Å from an atom of Ni. An atom of Ni (3.2 Å from the guest) lies off the sites, 2.13 Å from an atom of Si."}, "D": {"energy, eV": 0.7, "form": "The guest is on a site of Ni, 0.03 Å from its centre. An atom of Ni (2.4 Å from the guest) lies off the sites, 2.1 Å from an atom of Si."}, "E": {"energy, eV": 1.51, "form": "The guest lies off the sites, 0.96 Å from the nearest. Empty or shared sites: Si (1.0 Å from the guest), Ni (1.4 Å from the guest). An atom of Si (2.7 Å from the guest) stands on a site of Ni. An atom of Ni (2.7 Å from the guest) lies off the sites, 2.12 Å from an atom of Si. An atom of Ni (4.5 Å from the guest) lies off the sites, 2.13 Å from an atom of Si."}, "F": {"energy, eV": 1.75, "form": "The guest lies off the sites, 0.99 Å from the nearest. Empty or shared sites: Si (1.0 Å from the guest), Ni (1.4 Å from the guest). An atom of Si (2.6 Å from the guest) stands on a site of Ni. An atom of Ni (2.7 Å from the guest) lies off the sites, 2.12 Å from an atom of Si. An atom of Ni (4.3 Å from the guest) lies off the sites, 2.13 Å from an atom of Si."}, "G": {"energy, eV": 1.61, "form": "The guest is on a site of Si, 0.45 Å from its centre. An atom of Si (2.6 Å from the guest) stands on a site of Ni. An atom of Ni (4.1 Å from the guest) lies off the sites, 2.15 Å from an atom of Si."}}, "hops": [{"from": "B", "to": "C", "in which": "an atom of Ni moves 2.91 Å", "top, eV": 1.74}, {"from": "C", "to": "D", "in which": "an atom of Ni moves 2.58 Å and an atom of Si moves 1.04 Å", "top, eV": 1.79}, {"from": "D", "to": "E", "in which": "an atom of Ni moves 1.97 Å, an atom of Si moves 1.64 Å and the guest moves 1.42 Å", "top, eV": 2.41}, {"from": "E", "to": "F", "in which": "an atom of Ni moves 2.38 Å", "top, eV": 2.48}, {"from": "F", "to": "G", "in which": "an atom of Ni moves 1.54 Å", "top, eV": 2.17}, {"from": "G", "to": "F", "in which": "an atom of Ni moves 1.54 Å", "top, eV": 2.17}, {"from": "F", "to": "E", "in which": "an atom of Ni moves 2.38 Å", "top, eV": 2.48}, {"from": "E", "to": "D", "in which": "an atom of Ni moves 1.97 Å, an atom of Si moves 1.64 Å and the guest moves 1.42 Å", "top, eV": 2.41}, {"from": "D", "to": "C", "in which": "an atom of Ni moves 2.58 Å and an atom of Si moves 1.04 Å", "top, eV": 1.79}, {"from": "C", "to": "B", "in which": "an atom of Ni moves 2.91 Å", "top, eV": 1.74}]}, "notes_on_the_results": {"doubts": ["With the highest saddle the whole cell distorts (its far half by 0.14 Å), so that energy may depend much on the cell's size."]}, "run_times": ["r²SCAN relaxation of the perfect supercell, in our DFT code (96 atoms): 26 s on 16 vCPUs (AMD EPYC).", "r²SCAN single points at the full cutoff, on the fine mesh with a search for lower electronic states, and on the coarse mesh, in our DFT code, 9 runs (96 to 97 atoms): 887 to 2,770 s each on 16 vCPUs (AMD EPYC, Intel Xeon).", "single points in PBEsol, RPBE, optB86b-vdW, in our DFT code, 2 runs (96 to 97 atoms): 66 to 1,080 s each on 8 vCPUs (AMD EPYC, AMD EPYC 9755).", "relaxations of a reference crystal or molecule in each functional, in our DFT code, 8 runs (1 to 8 atoms): 6 to 66 s each on 8 vCPUs (AMD EPYC).", "a search for forms and paths with the learned potential PET-MAD-S 1.6, which only proposes structures, 2 runs (97 atoms): 1,261 to 1,719 s each on 8 vCPUs (AMD EPYC).", "a stretch of the search for the lowest path, which is many r²SCAN relaxations and elastic bands, in our DFT code, 3 runs (97 atoms): 1,717 to 3,195 s each on 16 vCPUs (AMD EPYC, Intel Xeon)."]}